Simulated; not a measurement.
{"formula": "Y2RhSi3", "space_group": "P6/mmm", "property": "plasma frequency and Fermi velocity", "method": {"name": "r²SCAN", "program": "The DFT code and BoltzTraP2 26.3.1", "known_error": "In our tests on 28 metals, its plasma frequencies missed the measured ones by 13% in the median and were mostly too high, most of all in the magnets Fe and FeSn, at 1.7 and 2.6 times the measured."}, "notes": ["BoltzTraP2 interpolated the bands from 510 irreducible k-points. The sums over the Fermi surface are at 300 K, without spin–orbit coupling. The plasma frequency is Drude's, unscreened. All electrons are taken to have one mean free path λ, which isn't calculated. Correlations that make electrons heavier are left out."], "structure": {"cell": {"a": 8.129, "c": 4.022}, "sites": [["Y", "1a", 0, 0, 0], ["Y", "3f", 0.5, 0, 0], ["Rh", "2d", "1/3", "2/3", 0.5], ["Si", "6m", 0.1671, 0.3342, 0.5]], "relaxed_in": "r²SCAN", "starting_structure": "a guess, made by putting other elements into another crystal's structure, and relaxing or resizing it with learned potentials"}, "values": {"plasma_frequency_eV": 3.54, "rms_fermi_velocity_1e5_m_per_s": 4.75, "resistivity_times_mean_free_path_1e-16_ohm_m2": 20.9, "lowest_plasma_frequency_eV": 3.32, "highest_plasma_frequency_eV": 3.94, "resistivity_times_mean_free_path_along_best_axis_1e-16_ohm_m2": 15.5, "resistivity_times_mean_free_path_along_worst_axis_1e-16_ohm_m2": 25.3}, "ground_state": {"method": "r²SCAN", "program": "dft", "energy_above_hull_meV_per_atom": 0, "magnetic_order": "none"}, "notes_on_the_results": {"notes": ["The plasma frequency is 3.32 eV in the ab plane and 3.94 along c, with a root mean square of 3.54. On their own k-mesh, these sums have 0.41 states per eV and atom at the Fermi level.", "The resistivity times λ is 25.3 × 10⁻¹⁶ Ω m² in the ab plane and 15.5 along c, with a harmonic mean of 20.9."]}, "run_times": {"this_property": ["r²SCAN single point with band energies (12 atoms, 250 k-points, bands at 49 k-points): 18 s on 4 vCPUs (AMD EPYC).", "r²SCAN single point with band energies, 6 runs (12 atoms, 250 k-points): from 9 s (bands at 228 k-points) to 14 s (bands at 510 k-points) on 16 vCPUs (AMD EPYC), summing to 71 s.", "BoltzTraP2, band interpolation and Boltzmann transport, 4 runs (12 atoms): from 5 s (6 bands, 49 irreducible k-points) to 7 s (5 bands, 510 irreducible k-points) on 4 vCPUs (AMD EPYC), summing to 23 s.", "Together these used 22 vCPU-minutes."]}}